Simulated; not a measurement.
{"series": "incorporation of an adatom, as the crystal changes (dopant: Sc; its sublattice: cation sites; face: (11-20); cover: none)", "what_changes": "the crystal", "about": "These values are gathered from the members' own records, and the series may have further members that aren't given here. A pair of members is compared in the methods that have both. The methods disagree on it if two put it in opposite orders, each by more than any stated margin, and it's otherwise too close to tell if one is within that margin. Signs are counted likewise. A percentage is null where the mean size is within the margin. Agreement between methods doesn't show that they're right.", "quantities": [{"quantity": "the incorporation energy, in eV", "methods_and_checks": ["Plane-wave PAW DFT on slabs in the DFT code, with no zero-point terms. A learned potential proposed the structures, r²SCAN+rVV10 converged them, and any other method is a single point on those. This sort of energy hasn't been checked against measurements. RPBE has no dispersion term, so can put a state that dispersion binds, as it does a large adsorbed molecule, far too high. The methods' agreement is therefore also counted without it."], "members": [{"member": "AlN", "note": "Its own record lists a doubt.", "r²SCAN+rVV10": -1.31, "HSE06-D3(BJ)": -1.32, "rev-vdW-DF2": -1.44, "RPBE": -1.48}, {"member": "GaN", "note": "Its own record says why its value may be off, so it's left out here."}, {"member": "InN", "r²SCAN+rVV10": -3.57, "HSE06-D3(BJ)": -3.63, "rev-vdW-DF2": -3.42, "RPBE": -3.37}], "agreement": {"margin": 0.03, "all methods but RPBE": {"on_each_member's_sign": {"agree": 2, "disagree": 0}, "on_each_pair's_order": {"agree": 1, "disagree": 0}}, "all methods": {"on_each_member's_sign": {"agree": 2, "disagree": 0}, "on_each_pair's_order": {"agree": 1, "disagree": 0}}, "HSE06-D3(BJ) against r²SCAN+rVV10": {"on_each_member's_sign": {"agree": 2, "disagree": 0}, "on_each_pair's_order": {"agree": 1, "disagree": 0}, "mean_difference": -0.035, "mean_absolute_difference_as_percent_of_the_mean_size": 1.4, "mean_absolute_difference_in_changes_between_members_as_percent_of_their_mean_size": 2.2}, "rev-vdW-DF2 against r²SCAN+rVV10": {"on_each_member's_sign": {"agree": 2, "disagree": 0}, "on_each_pair's_order": {"agree": 1, "disagree": 0}, "mean_difference": 0.01, "mean_absolute_difference_as_percent_of_the_mean_size": 5.7, "mean_absolute_difference_in_changes_between_members_as_percent_of_their_mean_size": 12.4}, "RPBE against r²SCAN+rVV10": {"on_each_member's_sign": {"agree": 2, "disagree": 0}, "on_each_pair's_order": {"agree": 1, "disagree": 0}, "mean_difference": 0.015, "mean_absolute_difference_as_percent_of_the_mean_size": 7.6, "mean_absolute_difference_in_changes_between_members_as_percent_of_their_mean_size": 16.4}}}]}